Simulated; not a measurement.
{"formula": "Eu2GaI", "space_group": "P2_1/m", "property": "plasma frequency and Fermi velocity", "method": {"name": "r²SCAN+rVV10", "program": "The DFT code and BoltzTraP2 26.3.1", "known_error": "In our tests on 28 metals, its plasma frequencies missed the measured ones by 13% in the median and were mostly too high, most of all in the magnets Fe and FeSn, at 1.7 and 2.6 times the measured."}, "notes": ["BoltzTraP2 interpolated the bands from 6707 irreducible k-points. The sums over the Fermi surface are at 300 K, without spin–orbit coupling. The plasma frequency is Drude's, unscreened. All electrons are taken to have one mean free path λ, which isn't calculated. Correlations that make electrons heavier are left out.", "These are the figures of the magnetic order that is given, and can change much with that order.", "The remaining notes are on the crystal's structure and ground state.", "r²SCAN can make the volume of a compound of divalent Eu 5% too small."], "caution": "Some of these results are doubtful; see the notes after them.", "values": {"plasma_frequency_eV": 1.22, "rms_fermi_velocity_1e5_m_per_s": 1.95, "resistivity_times_mean_free_path_1e-16_ohm_m2": 73.3, "lowest_plasma_frequency_eV": 0.28, "highest_plasma_frequency_eV": 1.77, "resistivity_times_mean_free_path_along_best_axis_1e-16_ohm_m2": 39.9, "resistivity_times_mean_free_path_along_worst_axis_1e-16_ohm_m2": 721}, "structure": {"cell": {"a": 6.374, "b": 4.341, "c": 9.113, "beta": 99.63}, "sites": [["Eu", "2e", 0.1558, 0.25, 0.1365], ["Eu", "2e", 0.3014, 0.25, 0.7126], ["Ga", "2e", 0.6164, 0.25, 0.0414], ["I", "2e", 0.7697, 0.25, 0.5807]], "relaxed_in": "r²SCAN+rVV10", "starting_structure": "a guess, made by putting other elements into another crystal's structure, and relaxing or resizing it with learned potentials"}, "ground_state": {"method": "r²SCAN+rVV10", "program": "dft", "energy_above_hull_meV_per_atom": 0, "magnetic_order": "antiferromagnetic"}, "notes_on_the_results": {"notes": ["The plasma frequency is 1.77 eV along b, 1.12 along a and 0.28 normal to the ab plane, with a root mean square of 1.22. On their own k-mesh, these sums have 0.46 states per eV and atom at the Fermi level.", "The resistivity times λ is 39.9 × 10⁻¹⁶ Ω m² along b, 69.0 along a and 721 normal to the ab plane, with a harmonic mean of 73.3.", "r²SCAN+rVV10 puts europium's filled 4f states too high, so the real crystal may be a semiconductor, with no Fermi surface.", "The remaining notes are on the crystal's structure and ground state.", "r²SCAN puts europium's filled 4f states too high, which often closes a gap. In that functional the crystal's electrons nearly fill whole bands, so the real one may well be a semiconductor.", "Spin–orbit coupling takes the ground state's density of states at the Fermi level from 0.48 to 0.85 per eV per atom. So large a change may come from a sharp peak, and is then unreliable.", "r²SCAN+rVV10 can choose the wrong magnetic order in a metal."]}, "run_times": {"this_property": ["r²SCAN+rVV10 single point with band energies, 31 runs (16 atoms, 180 k-points, spin-polarised): from 80 s (bands at 52 k-points) to 13 min (bands at 447 k-points) on 16 vCPUs, summing to 1.7 h.", "BoltzTraP2, band interpolation and Boltzmann transport, 5 runs (16 atoms, 64 bands): from 12 s (52 irreducible k-points) to 60 s (2,405 irreducible k-points) on 4 vCPUs (AMD EPYC), summing to 1.9 min.", "BoltzTraP2, band interpolation and Boltzmann transport (16 atoms, 64 bands, 6,707 irreducible k-points): 2.5 min on 32 vCPUs (AMD EPYC).", "Together these used 29 vCPU-hours."]}}